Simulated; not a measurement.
{"step": "SiHSi* → SiH* + Si*", "face": "Rh(100)", "method": "r²SCAN+rVV10 single points in two plane-wave PAW programs, our DFT code and VASP 6.6.1 (at 600 eV, mostly on its GW or hard potentials, with real-space projectors and from a rough start in RPBE), on a saddle and the minima on its two sides, as rev-vdW-DF2 made them from a learned potential's path. They share the slab of 80 atoms, the k-mesh and the smearing. Both values are without spin, so that they can be compared. rev-vdW-DF2 found no moment at the saddle, though r²SCAN may have a lower, magnetic state. The minima needn't be the lowest states of the reactants and products, and a star marks what is adsorbed. This tests the programs, and says nothing of the functional's own error.", "bonded": {"before": "Si to 4 Rh (×2)", "top": "Si to 4 Rh; Si to 2 Rh", "after": "Si to 4 Rh (×2)"}, "top_above_the_minimum_before_it_eV": {"our DFT code": 1.145, "VASP": 1.149, "difference": "0.004 eV, 0.3% of their mean size"}, "top_above_the_minimum_after_it_eV": {"our DFT code": 1.28, "VASP": 1.284, "difference": "0.004 eV, 0.3% of their mean size"}, "run_times": ["r²SCAN+rVV10 single point on a slab in our DFT code, with a search for lower electronic states, 3 runs (83 atoms): 190 to 385 s each on 16 vCPUs (AMD EPYC, Intel Xeon)."]}